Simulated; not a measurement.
{"material": "amorphous La₅₄Si₃₉Ta₇ oxynitride with 14% N", "family": "silicate, aluminate and oxynitride glasses", "design": {"Al": 0, "Mg": 0, "Sr": 0, "La": 54, "Y": 0, "Sc": 0, "Ta": 7, "Ti": 0, "nitrogen": 14}, "nominal_atomic_percent": {"La": 20.38, "Si": 14.72, "Ta": 2.64, "O": 53.54, "N": 8.72}, "method": "One small cell of this glass, which a learned potential quenched from the melt. r²SCAN in the DFT code relaxed the atoms without spin, in a cell whose volume the potential had set, and HSE06 was run on the result. A gap lies between a cell's highest filled and lowest empty levels at Γ, so tail and defect states count. The formation energy is from the elements' crystals and O₂ and N₂ molecules, with no correction. The quench is many orders of magnitude faster than any real melt's, and the glass has no hydrogen or pores, so a deposited film may be denser or lighter. This composition may crystallise, unmix or lose nitrogen when it is really melted.", "check_against_measurements": "None of these values has been checked against measurements.", "atoms_in_the_cell": {"La": 17, "N": 7, "O": 44, "Si": 12, "Ta": 2}, "shows_crystalline_order": false, "formation_energy_ev_per_atom": -3.127, "r2scan_gap_ev": 3.724, "hse06_gap_ev": 4.64, "relaxation": {"converged": true, "steps": 10, "energy_change_ev": -0.174, "largest_force_left_ev_per_angstrom": 0.053}, "structure_from_the_learned_potential": {"cubic_cell_side_angstrom": 10.689, "positions_angstrom": {"La": [[9.449, 5.393, 8.811], [0.951, 8.499, 4.467], [3.336, 0.846, 4.789], [6.116, 1.165, 2.247], [3.505, 1.0, 9.247], [2.015, 2.378, 1.927], [9.861, 1.398, 10.288], [6.62, 0.215, 6.712], [7.346, 6.805, 5.504], [5.18, 7.786, 2.196], [1.876, 3.826, 6.571], [9.788, 2.979, 4.063], [4.794, 4.512, 3.669], [9.059, 8.05, 0.846], [5.397, 4.627, 7.895], [9.69, 9.044, 7.807], [2.018, 7.427, 9.962]], "N": [[9.599, 9.575, 3.231], [5.857, 6.946, 10.413], [2.357, 5.025, 0.542], [1.572, 10.308, 2.845], [8.124, 2.363, 6.011], [7.336, 6.172, 7.974], [4.736, 7.397, 7.401]], "O": [[4.253, 10.128, 2.748], [0.44, 4.131, 2.407], [5.049, 1.881, 0.2], [10.513, 7.518, 9.374], [4.109, 2.376, 2.982], [7.497, 8.737, 6.907], [7.262, 9.778, 1.771], [7.113, 10.494, 4.288], [8.721, 0.626, 7.984], [10.333, 1.447, 2.19], [2.722, 7.82, 5.729], [6.026, 2.258, 8.519], [7.107, 2.931, 3.598], [0.855, 6.07, 4.246], [3.332, 3.616, 8.857], [6.33, 4.443, 5.634], [7.611, 1.938, 0.21], [8.281, 5.764, 0.307], [6.29, 4.189, 10.24], [1.348, 2.688, 10.255], [10.42, 10.037, 0.693], [7.436, 7.914, 3.402], [10.63, 1.96, 6.697], [6.06, 5.49, 1.932], [5.431, 2.01, 5.477], [0.741, 10.163, 6.134], [2.421, 1.449, 7.043], [9.192, 3.095, 8.585], [9.917, 7.315, 5.887], [3.701, 5.26, 6.062], [8.972, 5.299, 4.36], [1.673, 2.616, 4.506], [3.086, 8.498, 1.137], [10.486, 4.751, 6.349], [5.075, 6.942, 4.646], [0.63, 0.29, 8.652], [3.21, 6.073, 2.889], [8.04, 8.713, 9.525], [0.581, 7.171, 1.493], [1.215, 5.034, 8.781], [2.781, 0.414, 0.646], [5.426, 9.582, 8.651], [4.303, 10.098, 6.455], [2.872, 9.185, 8.608]], "Si": [[6.652, 5.585, 0.404], [10.234, 5.857, 5.192], [9.081, 2.086, 7.32], [2.076, 4.11, 9.83], [7.904, 9.489, 3.29], [4.185, 9.006, 7.674], [0.961, 0.713, 7.14], [6.326, 2.517, 10.105], [6.787, 2.918, 5.21], [4.006, 6.889, 5.904], [2.887, 9.973, 1.803], [10.629, 10.501, 2.265]], "Ta": [[1.498, 5.694, 2.163], [6.542, 7.766, 8.764]]}}, "structure_relaxed_by_dft": {"cubic_cell_side_angstrom": 10.689, "positions_angstrom": {"La": [[9.456, 5.376, 8.802], [0.917, 8.487, 4.449], [3.309, 0.831, 4.79], [6.107, 1.153, 2.244], [3.49, 1.041, 9.25], [2.024, 2.368, 1.914], [9.814, 1.375, 10.298], [6.609, 0.205, 6.719], [7.338, 6.846, 5.496], [5.237, 7.812, 2.201], [1.879, 3.85, 6.555], [9.801, 2.961, 4.094], [4.817, 4.497, 3.642], [9.051, 8.008, 0.871], [5.425, 4.63, 7.853], [9.707, 9.028, 7.804], [1.975, 7.452, 10.014]], "N": [[9.614, 9.583, 3.237], [5.981, 7.022, 10.484], [2.28, 5.05, 0.507], [1.592, 10.338, 2.845], [8.107, 2.357, 6.021], [7.332, 6.185, 7.999], [4.773, 7.398, 7.344]], "O": [[4.269, 10.146, 2.741], [0.452, 4.099, 2.432], [4.979, 1.976, 0.235], [10.491, 7.498, 9.416], [4.074, 2.368, 3.003], [7.535, 8.762, 6.909], [7.267, 9.789, 1.763], [7.119, 10.503, 4.282], [8.696, 0.614, 7.983], [10.334, 1.447, 2.169], [2.758, 7.827, 5.59], [5.977, 2.249, 8.546], [7.096, 2.903, 3.612], [0.793, 6.061, 4.241], [3.346, 3.665, 8.83], [6.356, 4.47, 5.619], [7.554, 1.947, 0.212], [8.332, 5.703, 0.298], [6.282, 4.223, 10.203], [1.377, 2.677, 10.202], [10.43, 10.026, 0.696], [7.492, 7.925, 3.382], [10.603, 1.949, 6.677], [6.098, 5.466, 1.924], [5.396, 2.064, 5.495], [0.771, 10.186, 6.119], [2.397, 1.471, 7.065], [9.203, 3.062, 8.603], [9.895, 7.286, 5.939], [3.703, 5.264, 6.022], [8.941, 5.285, 4.395], [1.644, 2.584, 4.507], [3.106, 8.475, 1.186], [10.47, 4.715, 6.345], [5.107, 6.947, 4.597], [0.602, 0.275, 8.644], [3.169, 5.979, 2.957], [8.087, 8.719, 9.532], [0.593, 7.191, 1.567], [1.213, 5.049, 8.746], [2.803, 0.372, 0.619], [5.428, 9.559, 8.672], [4.297, 10.111, 6.481], [2.865, 9.143, 8.583]], "Si": [[6.7, 5.583, 0.407], [10.206, 5.844, 5.214], [9.068, 2.072, 7.329], [2.069, 4.121, 9.789], [7.916, 9.512, 3.279], [4.197, 8.994, 7.679], [0.947, 0.726, 7.141], [6.273, 2.547, 10.122], [6.779, 2.93, 5.218], [4.023, 6.893, 5.849], [2.906, 9.963, 1.81], [10.641, 10.504, 2.264]], "Ta": [[1.486, 5.665, 2.179], [6.593, 7.796, 8.782]]}}, "run_times": ["a learned potential's quench at 7 K/ps in LAMMPS, 4 melts to a run, 4 runs (397 to 403 atoms): 2,336 to 5,175 s each on 4 vCPUs (AMD EPYC, Intel Xeon).", "a learned potential's quench of 6 small cells in LAMMPS (82 atoms): 325 s on 4 vCPUs (AMD EPYC).", "r²SCAN relaxation, 6 runs (77 to 82 atoms): 49 to 181 s each on 16 vCPUs (AMD EPYC, Intel Xeon).", "r²SCAN single point, 6 runs (77 to 82 atoms): 7 to 15 s each on 16 vCPUs (AMD EPYC, Intel Xeon).", "HSE06 single point, 6 runs (77 to 82 atoms): 20 to 42 s each on 16 vCPUs (AMD EPYC, Intel Xeon)."]}